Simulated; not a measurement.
{"formula": "Ba4Pt3Cu", "space_group": "Pmm2", "property": "plasma frequency and Fermi velocity", "method": {"name": "r²SCAN", "program": "The DFT code and BoltzTraP2 26.3.1", "known_error": "In our tests on 28 metals, its plasma frequencies missed the measured ones by 13% in the median and were mostly too high, most of all in the magnets Fe and FeSn, at 1.7 and 2.6 times the measured."}, "notes": ["BoltzTraP2 interpolated the bands from 158 irreducible k-points. The sums over the Fermi surface are at 300 K, without spin–orbit coupling. The plasma frequency is Drude's, unscreened. All electrons are taken to have one mean free path λ, which isn't calculated. Correlations that make electrons heavier are left out."], "structure": {"cell": {"a": 4.433, "b": 4.637, "c": 11.757}, "sites": [["Ba", "1a", 0, 0, 0], ["Ba", "1b", 0, 0.5, 0.2874], ["Ba", "1c", 0.5, 0, 0.503], ["Ba", "1d", 0.5, 0.5, 0.7696], ["Pt", "1a", 0, 0, 0.7187], ["Pt", "1b", 0, 0.5, 0.5619], ["Pt", "1c", 0.5, 0, 0.1959], ["Cu", "1d", 0.5, 0.5, 0.0935]], "relaxed_in": "r²SCAN", "starting_structure": "a guess, made by putting other elements into a known structure and scaling its cell"}, "values": {"plasma_frequency_eV": 2.93, "rms_fermi_velocity_1e5_m_per_s": 5.62, "resistivity_times_mean_free_path_1e-16_ohm_m2": 34.0, "lowest_plasma_frequency_eV": 2.32, "highest_plasma_frequency_eV": 3.47, "resistivity_times_mean_free_path_along_best_axis_1e-16_ohm_m2": 26.1, "resistivity_times_mean_free_path_along_worst_axis_1e-16_ohm_m2": 47.3}, "ground_state": {"method": "r²SCAN", "program": "dft", "energy_above_hull_meV_per_atom": 45, "magnetic_order": "none"}, "notes_on_the_results": {"notes": ["The plasma frequency is 3.47 eV along b, 2.90 along a and 2.32 along c, with a root mean square of 2.93. On their own k-mesh, these sums have 0.31 states per eV and atom at the Fermi level.", "The resistivity times λ is 26.1 × 10⁻¹⁶ Ω m² along b, 34.7 along a and 47.3 along c, with a harmonic mean of 34.0."]}, "run_times": {"this_property": ["r²SCAN single point with band energies (8 atoms, 196 k-points, bands at 72 k-points): 37 s on 4 vCPUs (Intel Xeon).", "r²SCAN single point with band energies, 2 runs (8 atoms, 196 k-points): 17 s (bands at 158 k-points) and 26 s (bands at 320 k-points) on 16 vCPUs (AMD EPYC).", "BoltzTraP2, band interpolation and Boltzmann transport, 2 runs (8 atoms, 4 bands): 3 s (72 irreducible k-points) and 3 s (158 irreducible k-points) on 4 vCPUs (Intel Xeon).", "Together these used 14 vCPU-minutes."]}}